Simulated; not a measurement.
{"property": "how strain changes a point defect's energies", "host": "β-Si3N4", "formula": "Si3N4", "defect": "Y on a site of Si", "symbol": "Y_Si", "method": "Plane-wave PAW DFT, in a supercell of 168 sites with one k-point away from Γ, Gaussian smearing of 0.01 eV and no symmetry, at 0 K and without vibrations, dispersion or spin–orbit coupling. Each charge starts from its own lowest site, structure and spin, which a search of many sites, rebonded shapes and random moves had found in r²SCAN and HSE06, without strain. HSE06 relaxed the atoms to 0.005 eV/Å without strain, and to 0.01 at each strain of the series. DD-r²SCAN and r²SCAN each moved the atoms again, without strain. Each method has its own lattice and elastic constants, and its cutoff's middle is 510 eV in HSE06, 570 eV in DD-r²SCAN and 570 eV in r²SCAN. DD-r²SCAN is a dielectric-dependent global hybrid on r²SCAN, whose 24.8% of exact exchange is the inverse of r²SCAN's optical permittivity. Each relaxed cell was searched for lower electronic states, with an open shell's net spin held. A strained one starts from the unstrained structure and magnetic order, so another form may come lower under strain. Dipoles come from the stress less the perfect supercell's, averaged over the defect's own symmetry. Charged formation energies have Kumagai and Oba's correction, with r²SCAN's static permittivity and its slope in the strain. Their dipoles take the band edge's own slope, in place of the program's estimated offset.", "known_error": "Against measurements, and as a share of their mean size, HSE06 missed the volumes of 12 dopants in Si, Ge, GaAs and diamond by 20% on average, the pressure shifts of 16 levels in Si, Ge, GaAs and InP by 19%, and the traceless dipoles of 6 defects in Si and diamond by 26%, with every clear sign right. Most of those levels' shifts are largely the band's own. No other host was checked, and so no oxide or nitride.", "definitions": "Strain and stress are positive in tension. The conventional cell's a lies along x and its b in the plane of x and y, and tensors are listed as xx, yy, zz, yz, xz and xy. The elastic dipole is minus the formation energy's slope in the strain, with the atoms' chemical potentials fixed. The relaxation volume is that energy's slope in the pressure, where 1 Å³ is 6.24 meV/GPa. It's the crystal's change of volume at a fixed number of sites. An atom's listed neighbours are only its nearest, and may leave out bonds that are over about a tenth longer. A charged defect's values depend on where its electrons go, and have the Fermi level tied to the valence band's top unless they name the conduction band. Where a strain splits either edge, dipoles and slopes take its mean, while the series takes the highest valence state and the lowest conduction one. Under biaxial strain the crystal is a film on the named plane with a free face, and under uniaxial stress a bar along the named direction with free sides, both by linear elasticity. Slopes are for the printed orientation under each equivalent plane or direction. The series takes at each sign the one that lowers the energy most, as if the defect could turn. Each charge is oriented and turned by itself, so the difference of two charges' printed slopes needn't be a level's. The values hold only for the printed form and its copies under the host's symmetry. Any form on an unlike site or along an unlike bond wasn't strained, though it can lie close in energy and have slopes of the other sign.", "notes": ["By the search it can also take the charge -3, at which it wasn't strained.", "All the methods share a supercell and k-point that needn't have the host's symmetry. Where an unpaired electron has nearly equal orbitals to choose from, that can pick one or turn the dipole."], "host_crystal": {"space_group": "P6_3/m", "a_b_c_Å": {"HSE06": [7.598, 7.598, 2.903], "DD-r²SCAN": [7.566, 7.566, 2.892], "r²SCAN": [7.605, 7.605, 2.906]}, "volume_per_atom_Å3": {"HSE06": 10.36, "DD-r²SCAN": 10.24, "r²SCAN": 10.4}, "bulk_modulus_GPa": {"HSE06": 257, "DD-r²SCAN": 269, "r²SCAN": 254}, "elastic_constants_in_HSE06_GPa": {"C11": 439, "C12": 199, "C13": 116, "C33": 571, "C44": 109, "C66": 120}, "band_gap_eV": {"HSE06": 5.78, "DD-r²SCAN": 7.01, "r²SCAN": 4.99}, "gap_under_pressure_meV_per_GPa": {"HSE06": 13.8, "DD-r²SCAN": 14.1, "r²SCAN": 14.4}, "dipole_to_add_per_unit_charge_for_the_conduction_band_in_HSE06_eV": [-4.3, -4.3, 21.1, 0.0, 0.0, 0.0]}, "states": [{"charge": 1, "net_spin_μB": 2, "structure_in_HSE06": {"point_group_within_0.04_Å": "m", "in_words": "One Y lies between the sites, with 3 N at 2.20 to 2.25 Å, 1 N at 2.41 Å, 1 N at 2.86 Å and 6 Si at 2.92 to 3.08 Å. A site of Si, which in the perfect crystal has 4 neighbours at a mean 1.73 Å, is empty, with 4 N at 1.88 to 1.97 Å from its middle. The largest moments, in μB, are 1.31 on N.", "nearest_atoms_Å": ["Y -0.94 0.47 0.00", "N -0.48 -1.68 0.00", "N 0.69 0.62 1.54", "N 0.69 0.62 -1.55", "N 2.50 -1.66 0.00", "N -0.09 2.72 0.00", "N -3.77 0.87 0.00", "Si 0.77 2.29 -1.51", "Si 0.77 2.29 1.52", "Si -1.24 -2.11 -1.45", "Si -1.24 -2.11 1.44", "Si -1.69 3.44 0.00", "Si -3.71 -0.89 0.00"]}, "Bader_charges_and_volumes_in_HSE06": "Y +2.10 e and 13.3 Å³; the perfect host's N -2.39 e and 15.7 Å³; the perfect host's Si +3.19 e and 3.2 Å³", "elastic_dipole_eV": {"HSE06": [5.5, 30.1, 2.4, 0.0, 0.0, 6.8], "DD-r²SCAN": [5.6, 31.6, 2.5, 0.0, 0.0, 7.2], "r²SCAN": [5.1, 30.0, 2.1, 0.0, 0.0, 6.9]}, "relaxation_volume_Å3": {"HSE06": 8.2, "DD-r²SCAN": 8.1, "r²SCAN": 8.1}, "relaxation_volume_with_the_Fermi_level_at_the_conduction_band_Å3": {"HSE06": 10.4, "DD-r²SCAN": 10.4, "r²SCAN": 10.4}, "slopes_of_the_formation_energy": {"meV_per_%_of_biaxial_strain": {"(0 0 1)": {"HSE06": -346, "DD-r²SCAN": -361, "r²SCAN": -342}}, "meV_per_%_of_strain_under_uniaxial_stress": {"[1 0 0]": {"HSE06": 75, "DD-r²SCAN": 81, "r²SCAN": 78}, "[1 1 0]": {"HSE06": -271, "DD-r²SCAN": -285, "r²SCAN": -272}, "[0 1 0]": {"HSE06": -104, "DD-r²SCAN": -108, "r²SCAN": -103}}}}, {"charge": 0, "net_spin_μB": 1, "structure_in_HSE06": {"point_group_within_0.04_Å": "m", "in_words": "One Y has 4 N at 2.08 to 2.17 Å, 1 N at 2.83 Å and 2 Si at 3.02 Å, and lies 0.20 Å from a site of Si, which in the perfect crystal has 4 neighbours at a mean 1.73 Å. The host's other largest moves are N by 0.44 Å, N by 0.44 Å and N by 0.40 Å. The largest moments, in μB, are 0.58 on N.", "nearest_atoms_Å": ["Y 0.00 0.00 0.00", "N 0.09 -1.01 -1.82", "N 0.09 -1.01 1.82", "N 1.65 1.31 0.00", "N -1.59 1.47 0.01", "N -2.59 -1.15 0.00", "Si 0.13 0.12 3.01", "Si 0.13 0.12 -3.01"]}, "Bader_charges_and_volumes_in_HSE06": "Y +2.06 e and 12.5 Å³", "elastic_dipole_eV": {"HSE06": [22.7, 31.3, 29.1, 0.0, 0.0, -4.2], "DD-r²SCAN": [23.6, 32.8, 30.8, 0.0, 0.0, -4.5], "r²SCAN": [22.6, 31.1, 29.5, 0.0, 0.0, -4.1]}, "relaxation_volume_Å3": {"HSE06": 17.3, "DD-r²SCAN": 17.3, "r²SCAN": 17.5}, "slopes_of_the_formation_energy": {"meV_per_%_of_biaxial_strain": {"(0 0 1)": {"HSE06": -422, "DD-r²SCAN": -440, "r²SCAN": -420}}, "meV_per_%_of_strain_under_uniaxial_stress": {"[1 0 0]": {"HSE06": -60, "DD-r²SCAN": -61, "r²SCAN": -61}, "[1 1 0]": {"HSE06": -100, "DD-r²SCAN": -105, "r²SCAN": -101}, "[0 1 0]": {"HSE06": -204, "DD-r²SCAN": -215, "r²SCAN": -202}}}}, {"charge": -1, "net_spin_μB": 0, "structure_in_HSE06": {"point_group_within_0.1_Å": "m", "in_words": "One Y has 4 N at 2.10 to 2.12 Å, 1 N at 2.82 Å and 3 Si at 3.01 to 3.03 Å, and lies 0.19 Å from a site of Si, which in the perfect crystal has 4 neighbours at a mean 1.73 Å. The host's other largest moves are N by 0.44 Å, N by 0.44 Å and N by 0.38 Å.", "nearest_atoms_Å": ["Y 0.00 0.00 0.00", "N 0.10 -1.03 -1.83", "N 0.10 -1.03 1.83", "N -1.55 1.43 0.01", "N 1.69 1.28 0.00", "N -2.56 -1.17 0.00", "Si -2.96 0.56 0.01", "Si 0.14 0.10 3.02", "Si 0.14 0.10 -3.02"]}, "Bader_charges_and_volumes_in_HSE06": "Y +2.05 e and 12.4 Å³", "elastic_dipole_eV": {"HSE06": [21.6, 28.5, 33.9, 0.0, 0.0, -3.4], "DD-r²SCAN": [22.5, 29.9, 35.5, 0.0, 0.0, -3.6], "r²SCAN": [21.7, 28.8, 34.0, 0.0, 0.0, -3.5]}, "relaxation_volume_Å3": {"HSE06": 17.4, "DD-r²SCAN": 17.3, "r²SCAN": 17.6}, "relaxation_volume_with_the_Fermi_level_at_the_conduction_band_Å3": {"HSE06": 15.1, "DD-r²SCAN": 15.1, "r²SCAN": 15.3}, "slopes_of_the_formation_energy": {"meV_per_%_of_biaxial_strain": {"(0 0 1)": {"HSE06": -363, "DD-r²SCAN": -381, "r²SCAN": -370}}, "meV_per_%_of_strain_under_uniaxial_stress": {"[1 0 0]": {"HSE06": -55, "DD-r²SCAN": -57, "r²SCAN": -57}, "[1 1 0]": {"HSE06": -87, "DD-r²SCAN": -92, "r²SCAN": -89}, "[0 1 0]": {"HSE06": -172, "DD-r²SCAN": -180, "r²SCAN": -174}}}}], "levels": [{"transition": "(+1/0)", "notes": ["In r²SCAN it lies outside the gap."], "above_the_valence_band_eV": {"HSE06": 0.39, "DD-r²SCAN": 1.07, "r²SCAN": -0.03}, "growth_of_its_distance_from_the_valence_band_meV_per_GPa": {"HSE06": 57, "DD-r²SCAN": 57, "r²SCAN": 59}, "growth_of_its_distance_from_the_conduction_band_meV_per_GPa": {"HSE06": -43, "DD-r²SCAN": -43, "r²SCAN": -44}}, {"transition": "(0/-1)", "above_the_valence_band_eV": {"HSE06": 0.65, "DD-r²SCAN": 1.21, "r²SCAN": 0.21}, "growth_of_its_distance_from_the_valence_band_meV_per_GPa": {"HSE06": 0, "DD-r²SCAN": 0, "r²SCAN": 1}, "growth_of_its_distance_from_the_conduction_band_meV_per_GPa": {"HSE06": 13, "DD-r²SCAN": 14, "r²SCAN": 13}}], "agreement_of_the_methods": "Each of the defect's volumes and slopes has 3 methods. Of the 20 that aren't close to zero, they agree on every sign, and their range is a median 4% of the largest size. They agree on the order of the charges' volumes.", "series_in_HSE06": {"hydrostatic_pressure": {"volume_change_%": [-1.5, 0.0, 1.5], "pressure_GPa": [3.96, 0.0, -3.74], "band_gap_eV": [5.837, 5.784, 5.731], "charge_+1": {"change_in_formation_energy_meV": [184, 0, -204], "the_same_at_the_conduction_band_meV": [237, 0, -257], "mean_distance_from_Y_to_its_4_nearest_N_Å": [2.273, 2.275, 2.277]}, "charge_0": {"change_in_formation_energy_meV": [416, 0, -413], "mean_distance_from_Y_to_its_4_nearest_N_Å": [2.103, 2.111, 2.12]}, "charge_-1": {"change_in_formation_energy_meV": [420, 0, -415], "mean_distance_from_Y_to_its_4_nearest_N_Å": [2.098, 2.106, 2.115]}, "(+1/0)_above_the_valence_band_eV": [0.623, 0.391, 0.182], "(0/-1)_above_the_valence_band_eV": [0.649, 0.646, 0.644]}, "biaxial_strain_on_(0 0 1)": {"strain_%": [-2.0, -1.0, 0.0, 1.0, 2.0], "stress_GPa": [-12.24, -6.02, 0.0, 5.8, 11.34], "volume_change_per_unit_strain": 1.59, "band_gap_eV": [5.433, 5.61, 5.784, 5.918, 5.763], "rise_of_the_valence_top_beyond_its_mean_slope_meV": [2, 1, 0, 1, 4], "charge_+1": {"change_in_formation_energy_meV": [594, 322, 0, -366, -770], "the_same_at_the_conduction_band_meV": [243, 148, 0, -232, -791], "mean_distance_from_Y_to_its_4_nearest_N_Å": [2.267, 2.271, 2.275, 2.279, 2.283]}, "charge_0": {"change_in_formation_energy_meV": [789, 408, 0, -434, -892], "mean_distance_from_Y_to_its_4_nearest_N_Å": [2.098, 2.104, 2.111, 2.119, 2.127]}, "charge_-1": {"change_in_formation_energy_meV": [682, 353, 0, -375, -772], "mean_distance_from_Y_to_its_4_nearest_N_Å": [2.091, 2.098, 2.106, 2.115, 2.125]}, "(+1/0)_above_the_valence_band_eV": [0.587, 0.478, 0.391, 0.323, 0.269], "(0/-1)_above_the_valence_band_eV": [0.539, 0.59, 0.646, 0.705, 0.766], "notes": ["At -2%, the two levels of the charge 0 are in reverse order, so it isn't stable at any Fermi level there."]}, "uniaxial_stress_along_[1 0 0]_unless_another_is_named": {"strain_%": [-1.0, 0.0, 1.0], "stress_GPa": [-3.38, 0.0, 3.43], "volume_change_per_unit_strain": 0.46, "band_gap_eV": [5.732, 5.784, 5.831], "charge_+1": {"direction": ["[1 0 0]", null, "[1 1 0]"], "change_in_formation_energy_meV": [-79, 0, -262], "the_same_at_the_conduction_band_meV": [-131, 0, -215], "mean_distance_from_Y_to_its_4_nearest_N_Å": [2.277, 2.275, 2.278]}, "charge_0": {"direction": ["[1 0 0]", null, "[0 1 0]"], "change_in_formation_energy_meV": [52, 0, -214], "mean_distance_from_Y_to_its_4_nearest_N_Å": [2.111, 2.111, 2.116]}, "charge_-1": {"direction": ["[1 0 0]", null, "[0 1 0]"], "change_in_formation_energy_meV": [46, 0, -182], "mean_distance_from_Y_to_its_4_nearest_N_Å": [2.105, 2.106, 2.112]}, "(+1/0)_above_the_valence_band_eV": [0.521, 0.391, 0.439], "(0/-1)_above_the_valence_band_eV": [0.64, 0.646, 0.678]}}, "run_times": ["HSE06 relaxation and search for lower states of the perfect supercell, in the DFT code (168 atoms): 25 s on one H200.", "HSE06 relaxation and search for lower states, in the DFT code, 3 runs (168 atoms): 23 to 26 s each on one H200.", "HSE06 relaxations and searches for lower states under strain of the perfect supercell, in the DFT code, 4 runs (168 atoms): 36 to 72 s each on one H200.", "HSE06 relaxations and searches for lower states under strain of the perfect supercell, in the DFT code (168 atoms): 38 s on one H100.", "HSE06 relaxations and searches for lower states under strain, in the DFT code, 3 runs (168 atoms): 133 to 157 s each on one H200.", "DD-r²SCAN relaxation and search for lower states of the perfect supercell, in the DFT code (168 atoms): 33 s on one H100.", "DD-r²SCAN relaxation and search for lower states, in the DFT code, 3 runs (168 atoms): 34 to 37 s each on one H200.", "r²SCAN relaxation and search for lower states of the perfect supercell, in the DFT code (168 atoms): 95 s on 8 vCPUs (AMD EPYC).", "r²SCAN relaxation and search for lower states, in the DFT code, 3 runs (168 atoms): 122 to 166 s each on 8 vCPUs (AMD EPYC)."]}